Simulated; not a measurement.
{"film": "amorphous Ga–Zn oxide (Ga:Zn = 2:1)", "defect": "one added O", "series": "Added O atoms in amorphous Ga–Zn oxide (Ga:Zn = 2:1), from site to site", "method": "Plane-wave PAW DFT in our DFT code, at the one k-point (¼, ¼, ¼) and at the film's own fixed lattice. r²SCAN found the structures, with the middle of a smooth cutoff at 330 eV in the searches and then at 540 eV. HSE06, DD-PBE0 and HISS are single points at those structures, at 510 eV. DD-PBE0 has 1/ε∞ = 0.313 of exact exchange, by the film's calculated ε∞, and HISS is a double range-separated hybrid. An even number of electrons was relaxed without spin, and then tested for a lower magnetic state in r²SCAN, but in the hybrids only at a peroxide's saddles with a narrow gap. \"HSE06, relaxed\" is no single point, but has each structure converged again in HSE06. At each charge DFT relaxed starting structures about the site. Where a first round of those gave a form of the wanted sort, with an even number of electrons, a learned potential proposed more. The lowest form of that sort was taken, which needn't be the lowest in the cell. Where hops were searched, it then settled, step by step, into any lower minimum that it reaches with its charge kept, either over less than 0.2 eV or, if that minimum is no hop away, by a way no higher than its lowest hop. The film wasn't annealed about it. At −2 the added O is an oxide ion like the rest, and is taken to be the one that is left over when all O are matched to the perfect film's sites by the least movement. At 0 two O are bonded, as a peroxide. The first starts lay within about 3.5 Å of the chosen O, and were followed wherever they relaxed to. The charge −1, which has one hole within 4.2 Å of the added O, was searched from their forms. A single hole counts as trapped if two atoms have at least 0.45 of its spin in r²SCAN, by Hirshfeld's moments. r²SCAN tends to spread a hole, and to distort the film too little about it. It may find none where a hybrid would, and the hybrids' single points may bind one too weakly. That, or a missed form, would make the correlation energy U too low. So a hole was also relaxed in HSE06 directly, with the metals pushed back from one O near the defect, and the spin set there. It began from r²SCAN's lowest minimum, or from the form with no hole, and r²SCAN's starts may include its result. In \"HSE06, relaxed\", levels and comparisons between sites take the lower of the two forms, unless that hole went over 4.2 Å away. Where it's over 0.1 eV the lower, those comparisons leave out the other methods' values that involve this charge, as a film's means always do. They leave out those values in every method where HSE06's hole didn't stay at the defect, and r²SCAN's lies over 0.2 eV above one that spread or went elsewhere. A hop moves the defect by over 1.5 Å, or changes which anions are bonded to each other. It keeps its charge all the way, and in r²SCAN has a barrier back of at least 0.15 eV. Ways on which the charge leaves for a band weren't aimed at, and don't count. An oxide ion often moves by pushing on the next, so any O within 3 Å of it may make that move. But where the spare's own place moves no more than 1.5 Å, it's called a rearrangement, and isn't ranked among the ion's hops. A peroxide's paths were searched without spin, so a lower one on which its two holes part would be missed. A hop's barrier is r²SCAN's highest saddle over the start, with no zero-point energy or correction for images. Where it has several, those within 0.1 eV of that one were tested too, and some lower ones, as where its prefactor is large. So was every saddle at which a peroxide's bond is over 1.6 Å long, or shared with a third O, as the hybrids raise those. Its rate adds the waiting time over any of them that lengthens the wait by a quarter or more in some method. An untested one may still be the slowest. A rate is along that one way, and counts no time in any minimum but the start. A hop's end may fall further. A single hop may be undone, so these aren't the activation energies of diffusion. Climbing-image nudged elastic bands (NEBs) ran towards the likeliest neighbouring minima. A saddle was sought at each hump, and any that converged was relaxed down both sides, until saddles, or NEBs with no hump, joined the two ends, or a few rounds had run. The lowest hops found are given, with each sort of end in turn. Rates are from harmonic transition-state theory with quantum modes and no thermal expansion, times Skodje and Truhlar's tunnelling factor for a parabolic barrier. A prefactor is one saddle's rate divided by exp(−barrier/kT), so it includes the zero-point energy, which the barrier leaves out. Every method's rate has r²SCAN's prefactor, in which any other mode within 15 cm⁻¹ of zero counts as 15. The modes are the whole cell's, at the lower cutoff. Structures and charges are r²SCAN's. A way that was still unjoined after a few rounds of NEBs was dropped, unless those put it under every joined hop, in which case more were run. In, Ga and Zn count as bonded to O, F or N within 2.65, 2.35 and 2.5 Å, and to Cl within 0.35 more. Two anions are bonded within 2.1 Å, or 2.3 with Cl. A metal's count of O leaves out an added O₂. Its bond to O is broken or made if it passes that length by 0.15 Å on both sides.", "film's_making": "The film is modelled by 8 cubic, periodic and stoichiometric cells of 168 atoms, with no surface and no hydrogen of their own. A learned potential cooled each from a melt, at 10 K/ps from 1,900 to 700 K, at no pressure. r²SCAN relaxed the cells to zero pressure, though a cube keeps a shear stress of about 1 GPa, and aged them: it put a vacancy (neutral, and +2) or a proton at each O, or a hydride beside each metal atom, relaxed, undid that and relaxed again, and kept any form that was over 0.04 eV lower with no O–O or metal–metal bond. A wider search can still find lower ones. A sputtered or ALD film isn't made so, and its structure may differ.", "known_errors": "At 14 sites of seven such defects in two compositions, r²SCAN's search was repeated with about twice the starts and paths. Two, of F and Cl in an O's place, found lower starts and hadn't ended. Of the others' 14 lowest barriers, eight stayed within 0.05 eV, and six fell, by 3 to 23%, so a lower hop is often missed. Converged again in cells four times as large, in r²SCAN at the lower cutoff, 13 barriers moved by 0.06 eV (root mean square; 4% of their mean), and one of them by about 20%. Another, which moves 26 atoms, didn't converge there. At the same structures, 94 r²SCAN barriers, none of them O₂'s, differed in VASP by 0.05 eV (root mean square; 4% of their mean), and the oxide ion's by 9%. Against the RPA at the same structures, 131 barriers of F, Cl, N₂ and the oxide ion differed by 8% in r²SCAN, 4% in HSE06, 5% in DD-PBE0 and 14% in HISS (root mean squares, over their mean of 1.3 eV). But 31 of a peroxide were on average 5% under the RPA's in r²SCAN, and 28% over it in HSE06, 33% in DD-PBE0 and 55% in HISS. These defects' prefactors weren't tested, and nor was the harmonic approximation.", "lab_check": "We know of no measured barrier or rate that is surely this defect's, so these values are unchecked.", "cell": {"atoms": "Ga48 Zn24 O96", "side_Å": 12.79, "film's_density_g/cm³": 5.08}, "site": "cell 5, site 164, an O that was chosen at random, apart from its cell's others", "charges": [{"charge": "−2", "start": {"it_is": "an oxide ion", "its_anions": [{"atom": "O", "its_metals_(and_how_many_O_each_has)": "Ga at 1.92 Å (5 O), Ga at 2.02 Å (5 O), Zn at 2.06 Å (4 O), Zn at 2.07 Å (4 O)", "Bader_charge_e": -1.34}]}, "other_charges'_lowest_forms,_with_electrons_at_the_conduction_edge": {"0": {"away_Å": 7.5, "over_this_start,_with_that_move_but_no_barrier_eV": {"r²SCAN": 3.41, "HSE06": 3.87, "DD-PBE0": 4.98, "HISS": 4.65, "HSE06, relaxed": 3.93}}, "−1": {"away_Å": 0.2, "over_this_start,_with_that_move_but_no_barrier_eV": {"HSE06, relaxed": 2.78}}}, "search": "22 relaxations at neighbouring places, 27 NEBs and 24 saddles, some of which may be the same", "hops": [{"hop": "the spare oxide ion moves on", "the_spare's_place_moves,_whichever_O_takes_it,_by_Å": 4.0, "saddles_on_the_way": 3, "film's_change": {"furthest_move": "O by 1.93 Å", "move_over_0.5_Å": "10 O, 3 Zn and 2 Ga", "bonds_broken": "6 Ga–O and 3 Zn–O", "bonds_made": "4 Ga–O and 4 Zn–O"}, "saddle": {"its_unstable_mode_moves_most": "O", "moving_O's_metals": "Ga at 1.81 Å (4 O), Zn at 1.89 Å (4 O), Ga at 2.30 Å (5 O)", "atoms_within_3.5_Å_of_the_moving_O_xyz": "O 0.00 0.00 0.00; Ga -1.42 0.66 -0.90; Zn -0.09 -1.78 0.62; Ga -0.18 0.68 2.19; Ga 1.25 -0.13 -2.17; O 1.14 1.89 1.50; O -0.62 0.58 -2.56; Zn 0.88 2.55 -0.31; O -0.70 -1.15 2.38; O -1.05 2.48 -0.77; O 2.05 1.54 -1.46; O -3.17 0.28 -0.61; O -1.75 -2.75 0.21; O 2.72 -1.21 -1.72; O -1.53 2.01 2.37; O 2.09 -1.34 2.42; O 1.17 -3.25 0.51; O 0.28 -1.69 -3.05", "imaginary_wavenumber_cm⁻¹": 160}, "end": {"it_is": "an oxide ion", "its_anions": [{"atom": "O", "its_metals_(and_how_many_O_each_has)": "Ga at 1.82 Å (4 O), Ga at 1.89 Å (5 O), Zn at 1.90 Å (4 O)", "Bader_charge_e": -1.31}]}, "end_over_the_start_eV": {"r²SCAN": 0.69, "HSE06": 0.69, "DD-PBE0": 0.64, "HISS": 0.46, "HSE06, relaxed": 0.7}, "barrier_eV": {"r²SCAN": 1.44, "HSE06": 1.51, "DD-PBE0": 1.54, "HISS": 1.52, "HSE06, relaxed": 1.51}, "barrier's_range_across_methods": {"eV": 0.1, "percent_of_their_mean": 7}, "zero-point_change_eV": -0.01, "rates": {"100 °C": {"prefactor_THz": 2.2, "log10_of_the_rate_per_second": {"r²SCAN": -7.1, "HSE06": -8.1, "DD-PBE0": -8.5, "HISS": -8.2, "HSE06, relaxed": -8.1}, "range_in_decades": 1.4}, "250 °C": {"prefactor_THz": 2.2, "log10_of_the_rate_per_second": {"r²SCAN": -1.6, "HSE06": -2.3, "DD-PBE0": -2.5, "HISS": -2.3, "HSE06, relaxed": -2.2}, "range_in_decades": 1.0}, "400 °C": {"prefactor_THz": 2.1, "log10_of_the_rate_per_second": {"r²SCAN": 1.5, "HSE06": 1.0, "DD-PBE0": 0.8, "HISS": 1.0, "HSE06, relaxed": 1.0}, "range_in_decades": 0.8}}, "notes": ["Much of the cell rearranges on the way, so its barrier and prefactor may depend strongly on the cell's size."]}, {"hop": "the spare oxide ion moves on", "the_spare's_place_moves,_whichever_O_takes_it,_by_Å": 5.67, "saddles_on_the_way": 3, "film's_change": {"furthest_move": "O by 3.36 Å", "move_over_0.5_Å": "8 O, 1 Ga and 1 Zn", "bonds_broken": "4 Ga–O and 4 Zn–O", "bonds_made": "4 Ga–O and 4 Zn–O"}, "saddle": {"its_unstable_mode_moves_most": "O", "moving_O's_metals": "Zn at 1.82 Å (4 O), Ga at 1.82 Å (5 O)", "atoms_within_3.5_Å_of_the_moving_O_xyz": "O 0.00 0.00 0.00; Zn -0.28 1.15 -1.38; Ga 0.94 -1.55 0.21; O 0.39 -1.32 2.13; O 1.42 -1.42 -1.79; Ga 2.06 1.75 0.43; O 0.61 2.79 0.13; O 2.92 0.27 -0.28; O 1.40 1.44 -2.37; O 0.27 -3.25 -0.34; O 1.78 1.58 2.28; Ga -0.07 -1.99 -2.63; Ga 1.18 0.02 3.08; Ga -1.24 -2.10 2.33; O -1.60 2.55 -1.55; Ga 2.65 0.01 -2.15; Zn -0.86 2.89 1.61; O -2.34 -2.35 0.85", "imaginary_wavenumber_cm⁻¹": 124}, "end": {"it_is": "an oxide ion", "its_anions": [{"atom": "O", "its_metals_(and_how_many_O_each_has)": "Zn at 1.86 Å (4 O), Ga at 1.94 Å (5 O), Ga at 1.99 Å (5 O)", "Bader_charge_e": -1.28}]}, "end_over_the_start_eV": {"r²SCAN": 0.54, "HSE06": 0.54, "DD-PBE0": 0.53, "HISS": 0.5, "HSE06, relaxed": 0.55}, "barrier_eV": {"r²SCAN": 1.57, "HSE06": 1.58, "DD-PBE0": 1.54, "HISS": 1.43, "HSE06, relaxed": 1.59}, "barrier's_range_across_methods": {"eV": 0.16, "percent_of_their_mean": 10}, "zero-point_change_eV": 0.03, "rates": {"100 °C": {"prefactor_THz": 3.8, "log10_of_the_rate_per_second": {"r²SCAN": -8.6, "HSE06": -8.7, "DD-PBE0": -8.3, "HISS": -6.7, "HSE06, relaxed": -8.8}, "range_in_decades": 2.1}, "250 °C": {"prefactor_THz": 4.9, "log10_of_the_rate_per_second": {"r²SCAN": -2.4, "HSE06": -2.5, "DD-PBE0": -2.2, "HISS": -1.1, "HSE06, relaxed": -2.6}, "range_in_decades": 1.5}, "400 °C": {"prefactor_THz": 5.4, "log10_of_the_rate_per_second": {"r²SCAN": 1.0, "HSE06": 0.9, "DD-PBE0": 1.2, "HISS": 2.0, "HSE06, relaxed": 0.9}, "range_in_decades": 1.2}}}], "barriers_of_the_other_hops_that_were_found,_in_r²SCAN_at_the_lower_cutoff_eV": [1.82, 1.94, 2.04, 2.18, 2.4, 2.48]}, {"charge": "0", "start": {"it_is": "a peroxide ion", "bonds": ["O–O at 1.480 Å"], "its_anions": [{"atom": "O", "its_metals_(and_how_many_O_each_has)": "Ga at 1.94 Å (5 O), Zn at 2.20 Å (5 O)", "Bader_charge_e": -0.7}, {"atom": "O", "its_metals_(and_how_many_O_each_has)": "Ga at 1.87 Å (4 O), Zn at 2.09 Å (5 O)", "Bader_charge_e": -0.72}]}, "other_charges'_lowest_forms,_with_electrons_at_the_conduction_edge": {"−1": {"away_Å": 7.6, "over_this_start,_with_that_move_but_no_barrier_eV": {"HSE06, relaxed": -1.14}}, "−2": {"away_Å": 7.5, "over_this_start,_with_that_move_but_no_barrier_eV": {"r²SCAN": -3.41, "HSE06": -3.87, "DD-PBE0": -4.98, "HISS": -4.65, "HSE06, relaxed": -3.93}}}, "search": "36 relaxations at neighbouring places, 16 NEBs and 24 saddles, some of which may be the same", "hops": [{"hop": "the O–O bond passes to another pair of O", "saddles_on_the_way": 2, "film's_change": {"furthest_move": "O by 2.07 Å", "move_over_0.5_Å": "3 O", "bonds_broken": "2 Ga–O and 1 Zn–O", "bonds_made": "1 Ga–O and 1 Zn–O"}, "saddle": {"its_unstable_mode_moves_most": "O", "bonds": ["O–O at 1.935 Å", "O–O at 1.876 Å"], "its_anions": [{"atom": "O", "its_metals_(and_how_many_O_each_has)": "Zn at 2.00 Å (4 O), Zn at 2.02 Å (5 O)", "Bader_charge_e": -0.62}, {"atom": "O", "its_metals_(and_how_many_O_each_has)": "Ga at 1.89 Å (4 O), Zn at 1.92 Å (4 O), Zn at 2.15 Å (5 O)", "Bader_charge_e": -1.08}, {"atom": "O", "its_metals_(and_how_many_O_each_has)": "Ga at 1.85 Å (4 O), Ga at 1.87 Å (4 O)", "Bader_charge_e": -1.06}], "moving_O's_metals": "Zn at 2.00 Å (4 O), Zn at 2.02 Å (5 O)", "atoms_within_3.5_Å_of_the_moving_O_xyz": "O 0.00 0.00 0.00; O -0.60 -1.73 0.41; O 0.55 1.77 -0.56; Zn 0.84 -0.53 -1.73; Zn 0.79 1.13 1.48; Ga -2.43 -1.55 0.25; Ga 2.43 1.69 -0.73; O 2.65 1.28 1.03; Ga 0.70 -2.93 1.00; O 1.54 -2.37 -1.50; Zn -0.93 2.98 -0.77; O -0.26 0.11 -3.20; O -3.22 0.08 -0.12; O 2.61 0.27 -1.90", "imaginary_wavenumber_cm⁻¹": 305}, "end": {"it_is": "a peroxide ion", "bonds": ["O–O at 1.497 Å"], "its_anions": [{"atom": "O", "its_metals_(and_how_many_O_each_has)": "Zn at 1.97 Å (4 O), Zn at 2.01 Å (5 O)", "Bader_charge_e": -0.66}, {"atom": "O", "its_metals_(and_how_many_O_each_has)": "Ga at 1.94 Å (4 O), Zn at 1.97 Å (4 O)", "Bader_charge_e": -0.78}]}, "end_over_the_start_eV": {"r²SCAN": 0.22, "HSE06": 0.23, "DD-PBE0": 0.21, "HISS": 0.17, "HSE06, relaxed": 0.23}, "barrier_eV": {"r²SCAN": 0.85, "HSE06": 1.18, "DD-PBE0": 1.28, "HISS": 1.38, "HSE06, relaxed": 1.18}, "barrier's_range_across_methods": {"eV": 0.53, "percent_of_their_mean": 45}, "zero-point_change_eV": -0.02, "rates": {"100 °C": {"prefactor_THz": 29.0, "log10_of_the_rate_per_second": {"r²SCAN": 2.0, "HSE06": -2.5, "DD-PBE0": -3.8, "HISS": -5.2, "HSE06, relaxed": -2.4}, "range_in_decades": 7.2}, "250 °C": {"prefactor_THz": 28.0, "log10_of_the_rate_per_second": {"r²SCAN": 5.3, "HSE06": 2.1, "DD-PBE0": 1.1, "HISS": 0.1, "HSE06, relaxed": 2.1}, "range_in_decades": 5.1}, "400 °C": {"prefactor_THz": 27.0, "log10_of_the_rate_per_second": {"r²SCAN": 7.1, "HSE06": 4.6, "DD-PBE0": 3.9, "HISS": 3.1, "HSE06, relaxed": 4.6}, "range_in_decades": 4.0}}}], "barriers_of_the_other_hops_that_were_found,_in_r²SCAN_at_the_lower_cutoff_eV": [1.11, 1.26, 1.43, 2.07, 2.08, 2.22], "notes": ["In r²SCAN, HSE06, DD-PBE0, HISS and relaxed HSE06, another charge's lowest form lies under the top of every hop that was found, so it may sooner change its charge in a film that has free electrons. Doing so in place may take more."]}], "note_on_the_runs": "A run of rough relaxations has up to four, with the time of all and the steps of the longest.", "run_times": ["rough r²SCAN relaxations of a search, in our DFT code, 15 runs (169 atoms): 390 to 937 s each on 4 vCPUs (AMD EPYC, AMD EPYC 9755, Intel Xeon).", "rough r²SCAN bands, with their saddles and descents, in our DFT code, 43 runs (169 atoms): 243 to 3,962 s each on 4 vCPUs (AMD EPYC, AMD EPYC 9755, Intel Xeon).", "r²SCAN saddle search and single point, in our DFT code, 3 runs (169 atoms): 284 to 350 s each on 8 vCPUs (AMD EPYC, AMD EPYC 9755).", "single points in HSE06, DD-PBE0, HISS, with the search for lower states, in our DFT code, 6 runs (169 atoms): 39 to 50 s each on one H100.", "HSE06 saddle search and single point, in our DFT code, 3 runs (169 atoms): 28 to 34 s each on one H100.", "r²SCAN relaxation and single point, in our DFT code, 3 runs (169 atoms): 191 to 222 s each on 8 vCPUs (AMD EPYC, AMD EPYC 9755).", "HSE06 relaxation and single point, in our DFT code, 3 runs (169 atoms): 20 to 31 s each on one H100.", "the whole cell's rough r²SCAN force constants, by finite differences, in our DFT code, 7 runs (169 atoms): 162 to 219 s each on one H100.", "single points in r²SCAN, HSE06, DD-PBE0, HISS, with the search for lower states, in our DFT code, 4 runs (169 atoms): 39 to 61 s each on one H100."]}